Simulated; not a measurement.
{"series": "Thermal ALD on ZrSi₂(021) with SiH3N(CH3)2", "what_changes": "the metal's precursor", "about": "These values are gathered from the members' own records, and the series may have further members that aren't given here. A pair of members is compared in the methods that have both. The methods disagree on it if two put it in opposite orders, each by more than any stated margin, and it's otherwise too close to tell if one is within that margin. Signs are counted likewise. A percentage is null where the mean size is within the margin. Agreement between methods doesn't show that they're right.", "quantities": [{"quantity": "the lowest temperature at which one dose of the precursor by itself leaves a C atom a nm² in broken ligands, in K", "methods_and_checks": ["Our own mean-field simulations of thermal ALD on one face of the film, every 25 °C from 50 to 650 °C, with rate constants from plane-wave DFT: rev-vdW-DF2's structures and vibrations, and each functional's single points. Doses are 10 Pa of the precursor for 2 s and 100 Pa of each co-reactant for 10 s. optB88-vdW is close kin to rev-vdW-DF2, and RPBE has no dispersion, which can give a molecule a false barrier to landing. The model has only the film's own surface and buries free carbon only where a quantity says so, so it can miss the decomposition that ends a real window. It assumes that by-products never return, so that an uphill cycle can run, that a dose of Si or B limits itself, and that just one layer of a compound film can react in a cycle, and mixes freely. It also assumes that H and a co-reactant's own species don't crowd the precursor's, though in DFT's layers they do. Many windows rest on that, so a note gives rev-vdW-DF2's value with shared crowding where it differs. Each cycle has its own list of steps, whose choice can change a carbon-bearing precursor's growth hundreds of times, and decide whether there is any. A full layer can jam, since a step's products need their whole size in it, which can give a false lack of growth. Growth can be very sensitive to those sizes: making one residue 7% smaller cut one cycle's a hundredfold, and giving fragments that differ only in H their own sizes, in place of one, moved some onsets by over 200 K, in several functionals alike. Growth counts as the film's where it's near its composition, the precursor doesn't go on depositing with its residues, and no one foreign solid stays favoured, with over one atom a nm² of its foreign elements on the face, through all the doses (in unlimited growth, the precursor's) of the last cycle, or of most of the last ones where they swing. One usually is after some dose, so a real film may be impure. Growth doesn't count as self-limited where a longer dose of the precursor, or of a co-reactant with Al or Zn, was found to raise the deposit steeply, to several layers. All four functionals put every checked deposition from a halide, a carbonyl or RuO4 too far uphill, by about half of its enthalpy's mean size, so a lack of growth, or etching, may be false even where they agree. This model missed our pass mark against published processes (70% of each outcome right, and temperatures within 50 K, better than guessing their median and 75% in order). So did an earlier version, whose cases guided its changes. It ran at its own doses, on flat faces, and is fitted to no case, but wasn't built blind to any. Growth counted, self-limited or not, at any temperature that the paper tried, unless one foreign solid stayed favoured. The figures are rev-vdW-DF2's. Its new cases are too few for a pass. Of 6 processes that grew the metal, it grew it in 3, but all of those are just old cases with one more dose. In 6 that grew an oxide or a nitride, it grew no metal, but nothing else either. For 7 precursors, its temperatures of decomposition were a mean 219 K from the published ones (42% of the absolute temperature; +162 K with its sign), or 120 K (23%; +40 K) if their carbon can become graphite, against 85 K for guessing their median. Many of the published ones are only upper bounds, and one is disputed. On the old cases, which are no test of the changes, it grew the metal in 19 of the 24 that did (RPBE in 4, and rev-vdW-DF2 in 2 if every adsorbate crowds every other), and wrongly in 3 of the 11 that didn't. It was off by 78 K (16%; +58 K) in 18 lowest reported temperatures of growth, against 47 K for guessing, and by 267 K (50%; +255 K) in 8 of decomposition, or 126 K (24%; +37 K) with graphite, against 86 K. Temperatures outside 50 to 650 °C count as those ends, and without graphite 9 of the 15 precursors didn't decompose below 650 °C. Most of the processes that grew the metal burn the ligands of Ru, Rh or Ir, and none confirms the model's growth from a chloride, or of a silicide or an aluminide. The model also missed our pass mark on published processes for Co, Cu, Ni, Pt, W and four nitrides, with no silicide or aluminide among them. They were listed beforehand, but the model was then changed after runs on closely related cycles, and a few weren't calculated. In rev-vdW-DF2 it grew the metal in 13 of 15 that did (7 if every adsorbate crowds every other, and 4 in RPBE), though two of those were only a Cu precursor's own decomposition. The count stayed at 13 until more of nitrogen's steps were added, which made it 14, but that came after these results had been seen, so the gain is no test. It grew the metal in just 2 of 12 more that had been set aside as poorer tests. It grew a conducting nitride in 2 of 10 that did, and only from 450 °C. Of 28 that gave an oxide, another nitride or nothing, it wrongly grew the conductor in 11 (4 with that crowding), and nothing in 14. With O₂ or O₃ as the only co-reactant, all 12 processes of Co, Cu, Ni and W really gave oxides, but it gave the metal in 7. It was off by a mean 122 K (23% of the absolute temperature; +89 K with its sign) in 11 lowest reported temperatures of growth, most of all on the nitrides, against 79 K for guessing their median. In 11 temperatures of decomposition, many only bounds and none on Cu or Ni, it was off by 264 K (51%; +264 K), or 135 K (26%; +84 K) with graphite, against 66 K. Those figures count as 650 °C the 2 that didn't grow below that, and the 7 that didn't decompose (1 with graphite)."], "members": [{"member": "Zr(CH3)2Cp2", "note": "None up to 923 K in RPBE. Perhaps lower in rev-vdW-DF2, r²SCAN+rVV10 and optB88-vdW. The precursor's carbon has no sink in the model's main runs, so any that stays shuts the face, and limits the growth by assumption. A lack of deposition by the precursor alone, or a window's upper end, is therefore no sign that it's stable. In the other limit, if its carbon can also become graphite with no barrier, which may be too easy, the precursor alone first goes on depositing at 500 °C in rev-vdW-DF2. Only bare C atoms and chains become graphite, so any other fragments can jam the face, and delay that by over 100 K.", "rev-vdW-DF2": 323.0, "r²SCAN+rVV10": 323.0, "optB88-vdW": 323.0}, {"member": "Zr(CH3O)(MeCp)2(CH3)", "note": "None up to 923 K in RPBE. Perhaps lower in rev-vdW-DF2, r²SCAN+rVV10 and optB88-vdW. With shared crowding, 398 K. The precursor's carbon has no sink in the model's main runs, so any that stays shuts the face, and limits the growth by assumption. A lack of deposition by the precursor alone, or a window's upper end, is therefore no sign that it's stable. In the other limit, if its carbon can also become graphite with no barrier, which may be too easy, the precursor alone first goes on depositing at 500 °C in rev-vdW-DF2. Only bare C atoms and chains become graphite, so any other fragments can jam the face, and delay that by over 100 K.", "rev-vdW-DF2": 323.0, "r²SCAN+rVV10": 323.0, "optB88-vdW": 323.0}, {"member": "Zr(N(CH3)2)3Cp", "note": "None up to 923 K in RPBE. Perhaps lower in rev-vdW-DF2. With shared crowding, 373 K. The precursor's carbon has no sink in the model's main runs, so any that stays shuts the face, and limits the growth by assumption. A lack of deposition by the precursor alone, or a window's upper end, is therefore no sign that it's stable. In the other limit, if its carbon can also become graphite with no barrier, which may be too easy, the precursor alone still stops up to 650 °C in rev-vdW-DF2. Other residues, or fragments that don't reach bare C, can still shut the face, so that is no sign of stability either.", "rev-vdW-DF2": 323.0, "r²SCAN+rVV10": 348.0, "optB88-vdW": 348.0}, {"member": "Zr(N(CH3)2)4", "note": "None up to 923 K in RPBE. Perhaps lower in rev-vdW-DF2, r²SCAN+rVV10 and optB88-vdW. Any metal from the precursor by itself grows at this compound face's rates, though it would soon cover the face, so such growth may be false. The precursor's carbon has no sink in the model's main runs, so any that stays shuts the face, and limits the growth by assumption. A lack of deposition by the precursor alone, or a window's upper end, is therefore no sign that it's stable. In the other limit, if its carbon can also become graphite with no barrier, which may be too easy, the precursor alone first goes on depositing at 225 °C in rev-vdW-DF2. Only bare C atoms and chains become graphite, so any other fragments can jam the face, and delay that by over 100 K. Near or below the simulated amounts of N*, DFT's layers rebuild the face or react, so their saturation is unsure, and a real face may go on reacting.", "rev-vdW-DF2": 323.0, "r²SCAN+rVV10": 323.0, "optB88-vdW": 323.0}, {"member": "ZrCp2Cl2", "note": "None up to 923 K in RPBE. Perhaps lower in rev-vdW-DF2, r²SCAN+rVV10 and optB88-vdW. The precursor's carbon has no sink in the model's main runs, so any that stays shuts the face, and limits the growth by assumption. A lack of deposition by the precursor alone, or a window's upper end, is therefore no sign that it's stable. In the other limit, if its carbon can also become graphite with no barrier, which may be too easy, the precursor alone first goes on depositing at 400 °C in rev-vdW-DF2. Only bare C atoms and chains become graphite, so any other fragments can jam the face, and delay that by over 100 K.", "rev-vdW-DF2": 323.0, "r²SCAN+rVV10": 323.0, "optB88-vdW": 323.0}, {"member": "ZrCpCl3", "note": "None up to 923 K in RPBE. With shared crowding, 648 K. The precursor's carbon has no sink in the model's main runs, so any that stays shuts the face, and limits the growth by assumption. A lack of deposition by the precursor alone, or a window's upper end, is therefore no sign that it's stable. In the other limit, if its carbon can also become graphite with no barrier, which may be too easy, the precursor alone first goes on depositing at 450 °C in rev-vdW-DF2. Only bare C atoms and chains become graphite, so any other fragments can jam the face, and delay that by over 100 K.", "rev-vdW-DF2": 623.0, "r²SCAN+rVV10": 673.0, "optB88-vdW": 623.0}], "agreement": {"margin": 25.0, "all methods": {"on_each_member's_sign": {"agree": 6, "disagree": 0}, "on_each_pair's_order": {"agree": 5, "disagree": 0, "too_close_to_tell": 10}}, "r²SCAN+rVV10 against rev-vdW-DF2": {"on_each_member's_sign": {"agree": 6, "disagree": 0}, "on_each_pair's_order": {"agree": 5, "disagree": 0, "too_close_to_tell": 10}, "mean_difference": 12.5, "mean_absolute_difference_as_percent_of_the_mean_size": 3.4, "mean_absolute_difference_in_changes_between_members_as_percent_of_their_mean_size": 21.7}, "optB88-vdW against rev-vdW-DF2": {"on_each_member's_sign": {"agree": 6, "disagree": 0}, "on_each_pair's_order": {"agree": 5, "disagree": 0, "too_close_to_tell": 10}, "mean_difference": 4.17, "mean_absolute_difference_as_percent_of_the_mean_size": 1.1, "mean_absolute_difference_in_changes_between_members_as_percent_of_their_mean_size": 8.3}}}, {"quantity": "the lowest temperature at which the precursor by itself goes on depositing if its carbon can also become graphite with no barrier, in K", "methods_and_checks": ["Our own mean-field simulations of thermal ALD on one face of the film, every 25 °C from 50 to 650 °C, with rate constants from plane-wave DFT: rev-vdW-DF2's structures and vibrations, and each functional's single points. Doses are 10 Pa of the precursor for 2 s and 100 Pa of each co-reactant for 10 s. optB88-vdW is close kin to rev-vdW-DF2, and RPBE has no dispersion, which can give a molecule a false barrier to landing. The model has only the film's own surface and buries free carbon only where a quantity says so, so it can miss the decomposition that ends a real window. It assumes that by-products never return, so that an uphill cycle can run, that a dose of Si or B limits itself, and that just one layer of a compound film can react in a cycle, and mixes freely. It also assumes that H and a co-reactant's own species don't crowd the precursor's, though in DFT's layers they do. Many windows rest on that, so a note gives rev-vdW-DF2's value with shared crowding where it differs. Each cycle has its own list of steps, whose choice can change a carbon-bearing precursor's growth hundreds of times, and decide whether there is any. A full layer can jam, since a step's products need their whole size in it, which can give a false lack of growth. Growth can be very sensitive to those sizes: making one residue 7% smaller cut one cycle's a hundredfold, and giving fragments that differ only in H their own sizes, in place of one, moved some onsets by over 200 K, in several functionals alike. Growth counts as the film's where it's near its composition, the precursor doesn't go on depositing with its residues, and no one foreign solid stays favoured, with over one atom a nm² of its foreign elements on the face, through all the doses (in unlimited growth, the precursor's) of the last cycle, or of most of the last ones where they swing. One usually is after some dose, so a real film may be impure. Growth doesn't count as self-limited where a longer dose of the precursor, or of a co-reactant with Al or Zn, was found to raise the deposit steeply, to several layers. All four functionals put every checked deposition from a halide, a carbonyl or RuO4 too far uphill, by about half of its enthalpy's mean size, so a lack of growth, or etching, may be false even where they agree. This model missed our pass mark against published processes (70% of each outcome right, and temperatures within 50 K, better than guessing their median and 75% in order). So did an earlier version, whose cases guided its changes. It ran at its own doses, on flat faces, and is fitted to no case, but wasn't built blind to any. Growth counted, self-limited or not, at any temperature that the paper tried, unless one foreign solid stayed favoured. The figures are rev-vdW-DF2's. Its new cases are too few for a pass. Of 6 processes that grew the metal, it grew it in 3, but all of those are just old cases with one more dose. In 6 that grew an oxide or a nitride, it grew no metal, but nothing else either. For 7 precursors, its temperatures of decomposition were a mean 219 K from the published ones (42% of the absolute temperature; +162 K with its sign), or 120 K (23%; +40 K) if their carbon can become graphite, against 85 K for guessing their median. Many of the published ones are only upper bounds, and one is disputed. On the old cases, which are no test of the changes, it grew the metal in 19 of the 24 that did (RPBE in 4, and rev-vdW-DF2 in 2 if every adsorbate crowds every other), and wrongly in 3 of the 11 that didn't. It was off by 78 K (16%; +58 K) in 18 lowest reported temperatures of growth, against 47 K for guessing, and by 267 K (50%; +255 K) in 8 of decomposition, or 126 K (24%; +37 K) with graphite, against 86 K. Temperatures outside 50 to 650 °C count as those ends, and without graphite 9 of the 15 precursors didn't decompose below 650 °C. Most of the processes that grew the metal burn the ligands of Ru, Rh or Ir, and none confirms the model's growth from a chloride, or of a silicide or an aluminide. The model also missed our pass mark on published processes for Co, Cu, Ni, Pt, W and four nitrides, with no silicide or aluminide among them. They were listed beforehand, but the model was then changed after runs on closely related cycles, and a few weren't calculated. In rev-vdW-DF2 it grew the metal in 13 of 15 that did (7 if every adsorbate crowds every other, and 4 in RPBE), though two of those were only a Cu precursor's own decomposition. The count stayed at 13 until more of nitrogen's steps were added, which made it 14, but that came after these results had been seen, so the gain is no test. It grew the metal in just 2 of 12 more that had been set aside as poorer tests. It grew a conducting nitride in 2 of 10 that did, and only from 450 °C. Of 28 that gave an oxide, another nitride or nothing, it wrongly grew the conductor in 11 (4 with that crowding), and nothing in 14. With O₂ or O₃ as the only co-reactant, all 12 processes of Co, Cu, Ni and W really gave oxides, but it gave the metal in 7. It was off by a mean 122 K (23% of the absolute temperature; +89 K with its sign) in 11 lowest reported temperatures of growth, most of all on the nitrides, against 79 K for guessing their median. In 11 temperatures of decomposition, many only bounds and none on Cu or Ni, it was off by 264 K (51%; +264 K), or 135 K (26%; +84 K) with graphite, against 66 K. Those figures count as 650 °C the 2 that didn't grow below that, and the 7 that didn't decompose (1 with graphite)."], "members": [{"member": "Zr(CH3)2Cp2", "note": "No temperature can be given in RPBE. The precursor's carbon has no sink in the model's main runs, so any that stays shuts the face, and limits the growth by assumption. A lack of deposition by the precursor alone, or a window's upper end, is therefore no sign that it's stable. In the other limit, if its carbon can also become graphite with no barrier, which may be too easy, the precursor alone first goes on depositing at 500 °C in rev-vdW-DF2. Only bare C atoms and chains become graphite, so any other fragments can jam the face, and delay that by over 100 K.", "rev-vdW-DF2": 773.0, "r²SCAN+rVV10": 798.0, "optB88-vdW": 748.0}, {"member": "Zr(CH3O)(MeCp)2(CH3)", "note": "No temperature can be given in RPBE. With shared crowding, 798 K. The precursor's carbon has no sink in the model's main runs, so any that stays shuts the face, and limits the growth by assumption. A lack of deposition by the precursor alone, or a window's upper end, is therefore no sign that it's stable. In the other limit, if its carbon can also become graphite with no barrier, which may be too easy, the precursor alone first goes on depositing at 500 °C in rev-vdW-DF2. Only bare C atoms and chains become graphite, so any other fragments can jam the face, and delay that by over 100 K.", "rev-vdW-DF2": 773.0, "r²SCAN+rVV10": 848.0, "optB88-vdW": 798.0}, {"member": "Zr(N(CH3)2)3Cp", "note": "No temperature can be given in rev-vdW-DF2 and RPBE. The precursor's carbon has no sink in the model's main runs, so any that stays shuts the face, and limits the growth by assumption. A lack of deposition by the precursor alone, or a window's upper end, is therefore no sign that it's stable. In the other limit, if its carbon can also become graphite with no barrier, which may be too easy, the precursor alone still stops up to 650 °C in rev-vdW-DF2. Other residues, or fragments that don't reach bare C, can still shut the face, so that is no sign of stability either.", "r²SCAN+rVV10": 823.0, "optB88-vdW": 748.0}, {"member": "Zr(N(CH3)2)4", "note": "No temperature can be given in RPBE. With shared crowding, 748 K. Any metal from the precursor by itself grows at this compound face's rates, though it would soon cover the face, so such growth may be false. The precursor's carbon has no sink in the model's main runs, so any that stays shuts the face, and limits the growth by assumption. A lack of deposition by the precursor alone, or a window's upper end, is therefore no sign that it's stable. In the other limit, if its carbon can also become graphite with no barrier, which may be too easy, the precursor alone first goes on depositing at 225 °C in rev-vdW-DF2. Only bare C atoms and chains become graphite, so any other fragments can jam the face, and delay that by over 100 K. Near or below the simulated amounts of N*, DFT's layers rebuild the face or react, so their saturation is unsure, and a real face may go on reacting.", "rev-vdW-DF2": 498.0, "r²SCAN+rVV10": 548.0, "optB88-vdW": 498.0}, {"member": "ZrCp2Cl2", "note": "No temperature can be given in RPBE. The precursor's carbon has no sink in the model's main runs, so any that stays shuts the face, and limits the growth by assumption. A lack of deposition by the precursor alone, or a window's upper end, is therefore no sign that it's stable. In the other limit, if its carbon can also become graphite with no barrier, which may be too easy, the precursor alone first goes on depositing at 400 °C in rev-vdW-DF2. Only bare C atoms and chains become graphite, so any other fragments can jam the face, and delay that by over 100 K.", "rev-vdW-DF2": 673.0, "r²SCAN+rVV10": 723.0, "optB88-vdW": 673.0}, {"member": "ZrCpCl3", "note": "No temperature can be given in RPBE. With shared crowding, 748 K. The precursor's carbon has no sink in the model's main runs, so any that stays shuts the face, and limits the growth by assumption. A lack of deposition by the precursor alone, or a window's upper end, is therefore no sign that it's stable. In the other limit, if its carbon can also become graphite with no barrier, which may be too easy, the precursor alone first goes on depositing at 450 °C in rev-vdW-DF2. Only bare C atoms and chains become graphite, so any other fragments can jam the face, and delay that by over 100 K.", "rev-vdW-DF2": 723.0, "r²SCAN+rVV10": 773.0, "optB88-vdW": 698.0}], "agreement": {"margin": 25.0, "all methods": {"on_each_member's_sign": {"agree": 6, "disagree": 0}, "on_each_pair's_order": {"agree": 10, "disagree": 0, "too_close_to_tell": 5}}, "optB88-vdW against r²SCAN+rVV10": {"on_each_member's_sign": {"agree": 6, "disagree": 0}, "on_each_pair's_order": {"agree": 11, "disagree": 0, "too_close_to_tell": 4}, "mean_difference": -58.3, "mean_absolute_difference_as_percent_of_the_mean_size": 7.8, "mean_absolute_difference_in_changes_between_members_as_percent_of_their_mean_size": 11.0}, "rev-vdW-DF2 against r²SCAN+rVV10": {"on_each_member's_sign": {"agree": 5, "disagree": 0}, "on_each_pair's_order": {"agree": 8, "disagree": 0, "too_close_to_tell": 2}, "mean_difference": -50.0, "mean_absolute_difference_as_percent_of_the_mean_size": 6.8, "mean_absolute_difference_in_changes_between_members_as_percent_of_their_mean_size": 14.8}}}, {"quantity": "the width of the film's window of self-limited growth up to 400 °C, in K (25 for each temperature in it)", "methods_and_checks": ["Our own mean-field simulations of thermal ALD on one face of the film, every 25 °C from 50 to 650 °C, with rate constants from plane-wave DFT: rev-vdW-DF2's structures and vibrations, and each functional's single points. Doses are 10 Pa of the precursor for 2 s and 100 Pa of each co-reactant for 10 s. optB88-vdW is close kin to rev-vdW-DF2, and RPBE has no dispersion, which can give a molecule a false barrier to landing. The model has only the film's own surface and buries free carbon only where a quantity says so, so it can miss the decomposition that ends a real window. It assumes that by-products never return, so that an uphill cycle can run, that a dose of Si or B limits itself, and that just one layer of a compound film can react in a cycle, and mixes freely. It also assumes that H and a co-reactant's own species don't crowd the precursor's, though in DFT's layers they do. Many windows rest on that, so a note gives rev-vdW-DF2's value with shared crowding where it differs. Each cycle has its own list of steps, whose choice can change a carbon-bearing precursor's growth hundreds of times, and decide whether there is any. A full layer can jam, since a step's products need their whole size in it, which can give a false lack of growth. Growth can be very sensitive to those sizes: making one residue 7% smaller cut one cycle's a hundredfold, and giving fragments that differ only in H their own sizes, in place of one, moved some onsets by over 200 K, in several functionals alike. Growth counts as the film's where it's near its composition, the precursor doesn't go on depositing with its residues, and no one foreign solid stays favoured, with over one atom a nm² of its foreign elements on the face, through all the doses (in unlimited growth, the precursor's) of the last cycle, or of most of the last ones where they swing. One usually is after some dose, so a real film may be impure. Growth doesn't count as self-limited where a longer dose of the precursor, or of a co-reactant with Al or Zn, was found to raise the deposit steeply, to several layers. All four functionals put every checked deposition from a halide, a carbonyl or RuO4 too far uphill, by about half of its enthalpy's mean size, so a lack of growth, or etching, may be false even where they agree. This model missed our pass mark against published processes (70% of each outcome right, and temperatures within 50 K, better than guessing their median and 75% in order). So did an earlier version, whose cases guided its changes. It ran at its own doses, on flat faces, and is fitted to no case, but wasn't built blind to any. Growth counted, self-limited or not, at any temperature that the paper tried, unless one foreign solid stayed favoured. The figures are rev-vdW-DF2's. Its new cases are too few for a pass. Of 6 processes that grew the metal, it grew it in 3, but all of those are just old cases with one more dose. In 6 that grew an oxide or a nitride, it grew no metal, but nothing else either. For 7 precursors, its temperatures of decomposition were a mean 219 K from the published ones (42% of the absolute temperature; +162 K with its sign), or 120 K (23%; +40 K) if their carbon can become graphite, against 85 K for guessing their median. Many of the published ones are only upper bounds, and one is disputed. On the old cases, which are no test of the changes, it grew the metal in 19 of the 24 that did (RPBE in 4, and rev-vdW-DF2 in 2 if every adsorbate crowds every other), and wrongly in 3 of the 11 that didn't. It was off by 78 K (16%; +58 K) in 18 lowest reported temperatures of growth, against 47 K for guessing, and by 267 K (50%; +255 K) in 8 of decomposition, or 126 K (24%; +37 K) with graphite, against 86 K. Temperatures outside 50 to 650 °C count as those ends, and without graphite 9 of the 15 precursors didn't decompose below 650 °C. Most of the processes that grew the metal burn the ligands of Ru, Rh or Ir, and none confirms the model's growth from a chloride, or of a silicide or an aluminide. The model also missed our pass mark on published processes for Co, Cu, Ni, Pt, W and four nitrides, with no silicide or aluminide among them. They were listed beforehand, but the model was then changed after runs on closely related cycles, and a few weren't calculated. In rev-vdW-DF2 it grew the metal in 13 of 15 that did (7 if every adsorbate crowds every other, and 4 in RPBE), though two of those were only a Cu precursor's own decomposition. The count stayed at 13 until more of nitrogen's steps were added, which made it 14, but that came after these results had been seen, so the gain is no test. It grew the metal in just 2 of 12 more that had been set aside as poorer tests. It grew a conducting nitride in 2 of 10 that did, and only from 450 °C. Of 28 that gave an oxide, another nitride or nothing, it wrongly grew the conductor in 11 (4 with that crowding), and nothing in 14. With O₂ or O₃ as the only co-reactant, all 12 processes of Co, Cu, Ni and W really gave oxides, but it gave the metal in 7. It was off by a mean 122 K (23% of the absolute temperature; +89 K with its sign) in 11 lowest reported temperatures of growth, most of all on the nitrides, against 79 K for guessing their median. In 11 temperatures of decomposition, many only bounds and none on Cu or Ni, it was off by 264 K (51%; +264 K), or 135 K (26%; +84 K) with graphite, against 66 K. Those figures count as 650 °C the 2 that didn't grow below that, and the 7 that didn't decompose (1 with graphite)."], "members": [{"member": "Zr(CH3)2Cp2", "note": "The precursor's carbon has no sink in the model's main runs, so any that stays shuts the face, and limits the growth by assumption. A lack of deposition by the precursor alone, or a window's upper end, is therefore no sign that it's stable. In the other limit, if its carbon can also become graphite with no barrier, which may be too easy, the precursor alone first goes on depositing at 500 °C in rev-vdW-DF2. Only bare C atoms and chains become graphite, so any other fragments can jam the face, and delay that by over 100 K. Near or below the simulated amounts of N*, DFT's layers rebuild the face or react, so their saturation is unsure, and a real face may go on reacting.", "rev-vdW-DF2": 0.0, "r²SCAN+rVV10": 0.0, "optB88-vdW": 0.0, "RPBE": 0.0}, {"member": "Zr(CH3O)(MeCp)2(CH3)", "note": "The precursor's carbon has no sink in the model's main runs, so any that stays shuts the face, and limits the growth by assumption. A lack of deposition by the precursor alone, or a window's upper end, is therefore no sign that it's stable. In the other limit, if its carbon can also become graphite with no barrier, which may be too easy, the precursor alone first goes on depositing at 500 °C in rev-vdW-DF2. Only bare C atoms and chains become graphite, so any other fragments can jam the face, and delay that by over 100 K.", "rev-vdW-DF2": 0.0, "r²SCAN+rVV10": 0.0, "optB88-vdW": 0.0, "RPBE": 0.0}, {"member": "Zr(N(CH3)2)3Cp", "note": "The precursor's carbon has no sink in the model's main runs, so any that stays shuts the face, and limits the growth by assumption. A lack of deposition by the precursor alone, or a window's upper end, is therefore no sign that it's stable. In the other limit, if its carbon can also become graphite with no barrier, which may be too easy, the precursor alone still stops up to 650 °C in rev-vdW-DF2. Other residues, or fragments that don't reach bare C, can still shut the face, so that is no sign of stability either.", "rev-vdW-DF2": 0.0, "r²SCAN+rVV10": 0.0, "optB88-vdW": 0.0, "RPBE": 0.0}, {"member": "Zr(N(CH3)2)4", "note": "Any metal from the precursor by itself grows at this compound face's rates, though it would soon cover the face, so such growth may be false. The precursor's carbon has no sink in the model's main runs, so any that stays shuts the face, and limits the growth by assumption. A lack of deposition by the precursor alone, or a window's upper end, is therefore no sign that it's stable. In the other limit, if its carbon can also become graphite with no barrier, which may be too easy, the precursor alone first goes on depositing at 225 °C in rev-vdW-DF2. Only bare C atoms and chains become graphite, so any other fragments can jam the face, and delay that by over 100 K. Growth counts as self-limited at 325 to 375 °C in rev-vdW-DF2; 400 to 475 °C in r²SCAN+rVV10, though it's unlimited at a lower temperature. Only thresholds tell the two apart, so it may still rise in step with the dose. Near or below the simulated amounts of N*, DFT's layers rebuild the face or react, so their saturation is unsure, and a real face may go on reacting.", "rev-vdW-DF2": 0.0, "r²SCAN+rVV10": 0.0, "optB88-vdW": 0.0, "RPBE": 0.0}, {"member": "ZrBr4", "note": "Near or below the simulated amounts of N*, DFT's layers rebuild the face or react, so their saturation is unsure, and a real face may go on reacting.", "rev-vdW-DF2": 0.0, "r²SCAN+rVV10": 0.0, "optB88-vdW": 0.0, "RPBE": 0.0}, {"member": "ZrCl4", "note": "Near or below the simulated amounts of N*, DFT's layers rebuild the face or react, so their saturation is unsure, and a real face may go on reacting.", "rev-vdW-DF2": 0.0, "r²SCAN+rVV10": 0.0, "optB88-vdW": 0.0, "RPBE": 0.0}, {"member": "ZrCp2Cl2", "note": "The precursor's carbon has no sink in the model's main runs, so any that stays shuts the face, and limits the growth by assumption. A lack of deposition by the precursor alone, or a window's upper end, is therefore no sign that it's stable. In the other limit, if its carbon can also become graphite with no barrier, which may be too easy, the precursor alone first goes on depositing at 400 °C in rev-vdW-DF2. Only bare C atoms and chains become graphite, so any other fragments can jam the face, and delay that by over 100 K.", "rev-vdW-DF2": 0.0, "r²SCAN+rVV10": 0.0, "optB88-vdW": 0.0, "RPBE": 0.0}, {"member": "ZrCpCl3", "note": "The precursor's carbon has no sink in the model's main runs, so any that stays shuts the face, and limits the growth by assumption. A lack of deposition by the precursor alone, or a window's upper end, is therefore no sign that it's stable. In the other limit, if its carbon can also become graphite with no barrier, which may be too easy, the precursor alone first goes on depositing at 450 °C in rev-vdW-DF2. Only bare C atoms and chains become graphite, so any other fragments can jam the face, and delay that by over 100 K. Near or below the simulated amounts of N*, DFT's layers rebuild the face or react, so their saturation is unsure, and a real face may go on reacting.", "rev-vdW-DF2": 0.0, "r²SCAN+rVV10": 0.0, "optB88-vdW": 0.0, "RPBE": 0.0}, {"member": "ZrF4", "note": "In rev-vdW-DF2 ZrF4's dose is over 10,000 times its vapour pressure at 50 to 225 °C, so it would probably just condense there. The model doesn't let it, so any growth there may be false. Near or below the simulated amounts of N*, DFT's layers rebuild the face or react, so their saturation is unsure, and a real face may go on reacting.", "rev-vdW-DF2": 0.0, "r²SCAN+rVV10": 0.0, "optB88-vdW": 0.0, "RPBE": 0.0}, {"member": "ZrI4", "note": "With shared crowding, 25 K. Near or below the simulated amounts of N*, DFT's layers rebuild the face or react, so their saturation is unsure, and a real face may go on reacting.", "rev-vdW-DF2": 0.0, "r²SCAN+rVV10": 0.0, "optB88-vdW": 0.0, "RPBE": 0.0}], "agreement": {"margin": 25.0, "all methods but RPBE": {"on_each_member's_sign": {"agree": 0, "disagree": 0, "too_close_to_tell": 10}, "on_each_pair's_order": {"agree": 0, "disagree": 0, "too_close_to_tell": 45}}, "all methods": {"on_each_member's_sign": {"agree": 0, "disagree": 0, "too_close_to_tell": 10}, "on_each_pair's_order": {"agree": 0, "disagree": 0, "too_close_to_tell": 45}}, "r²SCAN+rVV10 against rev-vdW-DF2": {"on_each_member's_sign": {"agree": 0, "disagree": 0, "too_close_to_tell": 10}, "on_each_pair's_order": {"agree": 0, "disagree": 0, "too_close_to_tell": 45}, "mean_difference": 0.0, "mean_absolute_difference_as_percent_of_the_mean_size": null, "mean_absolute_difference_in_changes_between_members_as_percent_of_their_mean_size": null}, "optB88-vdW against rev-vdW-DF2": {"on_each_member's_sign": {"agree": 0, "disagree": 0, "too_close_to_tell": 10}, "on_each_pair's_order": {"agree": 0, "disagree": 0, "too_close_to_tell": 45}, "mean_difference": 0.0, "mean_absolute_difference_as_percent_of_the_mean_size": null, "mean_absolute_difference_in_changes_between_members_as_percent_of_their_mean_size": null}, "RPBE against rev-vdW-DF2": {"on_each_member's_sign": {"agree": 0, "disagree": 0, "too_close_to_tell": 10}, "on_each_pair's_order": {"agree": 0, "disagree": 0, "too_close_to_tell": 45}, "mean_difference": 0.0, "mean_absolute_difference_as_percent_of_the_mean_size": null, "mean_absolute_difference_in_changes_between_members_as_percent_of_their_mean_size": null}}}]}